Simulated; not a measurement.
{"series": "Selective deposition: HfCl₄ [hafnium tetrachloride] on a layer of each inhibitor on dried amorphous SiO₂, with strained, exposed Si and 1.4 free OH per nm²", "what_changes": "the inhibitor", "about": "These values are gathered from the members' own records, and the series may have further members that aren't given here. A pair of members is compared in the methods that have both. The methods disagree on it if two put it in opposite orders, each by more than any stated margin, and it's otherwise too close to tell if one is within that margin. Signs are counted likewise. A percentage is null where the mean size is within the margin. Agreement between methods doesn't show that they're right.", "quantities": [{"quantity": "the whole precursor's adsorption energy on the full layer, in eV", "methods_and_checks": ["Plane-wave PAW DFT on slabs in the DFT code. Learned potentials proposed the structures, r²SCAN+rVV10 converged them, and any other method is a single point on those. Energies have no zero-point terms. Each member has the fastest of its searched reactions, by transition-state theory at 250 °C and 10 Pa, so the sort can change along the series. A product can fall back until its by-product leaves, or until a further step uses it up, which is assumed to take a second. An H atom that splits off an arriving molecule on a metal is assumed not to return. The layer is one packing in a small periodic cell, on an ideal slab, and a missing molecule repeats in every cell. A real layer has a range of gaps, and boundaries and dirt, and can spread aside to make room. A co-reactant can also change it, as by hydrolysing a silane's remaining ligands. So these numbers don't say whether a real film grows. No barrier in a layer has been checked against a measurement. Forty cases on layers were searched again, from another seed and with twice the effort. In r²SCAN+rVV10, 76 bound states moved by 0.06 eV on average (5% of the binding), and three were lower by 0.2 to 0.9 eV. 126 reactions' tops moved by 0.15 eV (13% of their mean distance from the gas's level): 12 were lower by 0.2 to 1.3 eV, and 14 higher by 0.2 to 1.0. So the fastest rate at 250 °C moved over a hundredfold on 17 of 75 faces. Both searches share their potentials and their rules for sites, and can miss the same path. These are calculated steps on ideal slabs, and no forecast of whether or where a film grows, even where the methods agree. A rule that we built on such steps called 22 of 50 published cases of selective deposition rightly (44%), where always saying “no selectivity” gets 25."], "members": [{"member": "BuSH [butanethiol]", "r²SCAN+rVV10": -1.05, "rev-vdW-DF2": -0.8, "optB88-vdW": -1.05, "HSE06-D3(BJ)": -1.12, "ωB97M-V": -1.16}, {"member": "SiMe₃(NMe₂) [(dimethylamino)trimethylsilane]", "r²SCAN+rVV10": -0.97, "rev-vdW-DF2": -0.78, "optB88-vdW": -1.04, "HSE06-D3(BJ)": -1.07, "ωB97M-V": -1.06}, {"member": "aniline", "r²SCAN+rVV10": -1.19, "rev-vdW-DF2": -0.9, "optB88-vdW": -1.18, "HSE06-D3(BJ)": -1.32, "ωB97M-V": -1.36}], "agreement": {"margin": 0.1, "all methods": {"on_each_member's_sign": {"agree": 3, "disagree": 0}, "on_each_pair's_order": {"agree": 1, "disagree": 0, "too_close_to_tell": 2}}, "rev-vdW-DF2 against r²SCAN+rVV10": {"on_each_member's_sign": {"agree": 3, "disagree": 0}, "on_each_pair's_order": {"agree": 1, "disagree": 0, "too_close_to_tell": 2}, "mean_difference": 0.243, "mean_absolute_difference_as_percent_of_the_mean_size": 22.7, "mean_absolute_difference_in_changes_between_members_as_percent_of_their_mean_size": 45.5}, "optB88-vdW against r²SCAN+rVV10": {"on_each_member's_sign": {"agree": 3, "disagree": 0}, "on_each_pair's_order": {"agree": 2, "disagree": 0, "too_close_to_tell": 1}, "mean_difference": -0.02, "mean_absolute_difference_as_percent_of_the_mean_size": 2.5, "mean_absolute_difference_in_changes_between_members_as_percent_of_their_mean_size": 36.4}, "HSE06-D3(BJ) against r²SCAN+rVV10": {"on_each_member's_sign": {"agree": 3, "disagree": 0}, "on_each_pair's_order": {"agree": 2, "disagree": 0, "too_close_to_tell": 1}, "mean_difference": -0.1, "mean_absolute_difference_as_percent_of_the_mean_size": 9.3, "mean_absolute_difference_in_changes_between_members_as_percent_of_their_mean_size": 27.3}, "ωB97M-V against r²SCAN+rVV10": {"on_each_member's_sign": {"agree": 3, "disagree": 0}, "on_each_pair's_order": {"agree": 2, "disagree": 0, "too_close_to_tell": 1}, "mean_difference": -0.123, "mean_absolute_difference_as_percent_of_the_mean_size": 11.5, "mean_absolute_difference_in_changes_between_members_as_percent_of_their_mean_size": 36.4}}}, {"quantity": "the energy of the fastest reaction's top on the full layer, from the reactants, in eV", "methods_and_checks": ["Plane-wave PAW DFT on slabs in the DFT code. Learned potentials proposed the structures, r²SCAN+rVV10 converged them, and any other method is a single point on those. Energies have no zero-point terms. Each member has the fastest of its searched reactions, by transition-state theory at 250 °C and 10 Pa, so the sort can change along the series. A product can fall back until its by-product leaves, or until a further step uses it up, which is assumed to take a second. An H atom that splits off an arriving molecule on a metal is assumed not to return. The layer is one packing in a small periodic cell, on an ideal slab, and a missing molecule repeats in every cell. A real layer has a range of gaps, and boundaries and dirt, and can spread aside to make room. A co-reactant can also change it, as by hydrolysing a silane's remaining ligands. So these numbers don't say whether a real film grows. No barrier in a layer has been checked against a measurement. Forty cases on layers were searched again, from another seed and with twice the effort. In r²SCAN+rVV10, 76 bound states moved by 0.06 eV on average (5% of the binding), and three were lower by 0.2 to 0.9 eV. 126 reactions' tops moved by 0.15 eV (13% of their mean distance from the gas's level): 12 were lower by 0.2 to 1.3 eV, and 14 higher by 0.2 to 1.0. So the fastest rate at 250 °C moved over a hundredfold on 17 of 75 faces. Both searches share their potentials and their rules for sites, and can miss the same path. These are calculated steps on ideal slabs, and no forecast of whether or where a film grows, even where the methods agree. A rule that we built on such steps called 22 of 50 published cases of selective deposition rightly (44%), where always saying “no selectivity” gets 25."], "members": [{"member": "SiMe₃(NMe₂) [(dimethylamino)trimethylsilane]", "note": "O–H* + HfCl₄ → O–HfCl₃* + HCl.", "r²SCAN+rVV10": -0.31, "rev-vdW-DF2": -0.22, "optB88-vdW": -0.45, "HSE06-D3(BJ)": -0.39, "ωB97M-V": -0.29}, {"member": "aniline", "note": "O–H* + HfCl₄ → O–HfCl₃* + HCl.", "r²SCAN+rVV10": -0.59, "rev-vdW-DF2": -0.35, "optB88-vdW": -0.61, "HSE06-D3(BJ)": -0.66, "ωB97M-V": -0.65}], "agreement": {"margin": 0.1, "all methods": {"on_each_member's_sign": {"agree": 2, "disagree": 0}, "on_each_pair's_order": {"agree": 1, "disagree": 0}}, "rev-vdW-DF2 against r²SCAN+rVV10": {"on_each_member's_sign": {"agree": 2, "disagree": 0}, "on_each_pair's_order": {"agree": 1, "disagree": 0}, "mean_difference": 0.165, "mean_absolute_difference_as_percent_of_the_mean_size": 36.7, "mean_absolute_difference_in_changes_between_members_as_percent_of_their_mean_size": 53.6}, "optB88-vdW against r²SCAN+rVV10": {"on_each_member's_sign": {"agree": 2, "disagree": 0}, "on_each_pair's_order": {"agree": 1, "disagree": 0}, "mean_difference": -0.08, "mean_absolute_difference_as_percent_of_the_mean_size": 17.8, "mean_absolute_difference_in_changes_between_members_as_percent_of_their_mean_size": 42.9}, "HSE06-D3(BJ) against r²SCAN+rVV10": {"on_each_member's_sign": {"agree": 2, "disagree": 0}, "on_each_pair's_order": {"agree": 1, "disagree": 0}, "mean_difference": -0.075, "mean_absolute_difference_as_percent_of_the_mean_size": 16.7, "mean_absolute_difference_in_changes_between_members_as_percent_of_their_mean_size": 3.6}, "ωB97M-V against r²SCAN+rVV10": {"on_each_member's_sign": {"agree": 2, "disagree": 0}, "on_each_pair's_order": {"agree": 1, "disagree": 0}, "mean_difference": -0.02, "mean_absolute_difference_as_percent_of_the_mean_size": 8.9, "mean_absolute_difference_in_changes_between_members_as_percent_of_their_mean_size": 28.6}}}]}